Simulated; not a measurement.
{"series": "Adsorption of SiH4 on the bare (110) faces of rutile oxides, beyond DFT", "what_changes": "the metal", "about": "These values are gathered from the members' own records, and the series may have further members that aren't given here. A pair of members is compared in the methods that have both. The methods disagree on it if two put it in opposite orders, each by more than any stated margin, and it's otherwise too close to tell if one is within that margin. Signs are counted likewise. A percentage is null where the mean size is within the margin. Agreement between methods doesn't show that they're right.", "quantities": [{"quantity": "adsorption energy, in eV", "methods_and_checks": ["Plane-wave PAW DFT, with one adsorbate in a periodic slab's cell. A learned potential proposed the poses, r²SCAN+rVV10 relaxed the best, and the other functionals took its lowest structure, which they relaxed again on metals and left as it was elsewhere, so another form may be lower in them. Each value is for the lowest structure found in which the adsorbate stays whole, counted from the clean slab and the free adsorbate, and is negative for binding. A member that reacted in every start, or in effect in its lowest structure, is missing. Reactions weren't searched for and no barrier was calculated, so a member with no remark on a lower product may be only metastable too. Members can also differ in their cell, as each one's coverage shows, and unlike surfaces in their slab's thickness and in how fully they're ended. The methods beyond DFT are single points on r²SCAN+rVV10's structures. The RPA takes the whole slab and PBEsol's orbitals, and rSE adds renormalised single excitations. A CCSD(T)-corrected value is RPA+rSE's on the slab, or failing that r²SCAN+rVV10's, plus CCSD(T)'s difference from it on a capped cluster."], "members": [{"member": "bare rutile TiO₂(110)", "note": "0.9 per nm²; H partly bonded to the surface's Ti at 2.39 Å; the search also met a lower product of a reaction, at -1.47 eV in r²SCAN+rVV10; that product may have a partly filled band, so its energy may depend more than usual on the coverage; in r²SCAN+rVV10 its class is unchecked against measurements; its own record has a doubt; in RPA+rSE its class is unchecked against measurements", "RPA+rSE": -0.55, "RPA": -0.36, "r²SCAN+rVV10": -0.48, "rev-vdW-DF2": -0.4, "RPBE-D3": -0.44, "HSE06-D3": -0.57, "ωB97M-V": -0.51}, {"member": "bare rutile SnO₂(110)", "note": "0.8 per nm²; H partly bonded to the surface's Sn at 2.08 Å; the search also met a lower product of a reaction, at -2.98 eV in r²SCAN+rVV10; that product may have a partly filled band, so its energy may depend more than usual on the coverage; in r²SCAN+rVV10 its class is unchecked against measurements; its own record has a doubt; in RPA+rSE its class is unchecked against measurements", "RPA+rSE": -0.49, "RPA": -0.46, "r²SCAN+rVV10": -0.63, "rev-vdW-DF2": -0.51, "RPBE-D3": -0.42, "HSE06-D3": -0.68, "ωB97M-V": -0.65}], "agreement": {"margin": 0.05, "all methods": {"on_each_member's_sign": {"agree": 2, "disagree": 0}, "on_each_pair's_order": {"agree": 0, "disagree": 1}}, "RPA against RPA+rSE": {"on_each_member's_sign": {"agree": 2, "disagree": 0}, "on_each_pair's_order": {"agree": 0, "disagree": 1}, "mean_difference": 0.11, "mean_absolute_difference_as_percent_of_the_mean_size": 21.2, "mean_absolute_difference_in_changes_between_members_as_percent_of_their_mean_size": 266.7}, "r²SCAN+rVV10 against RPA+rSE": {"on_each_member's_sign": {"agree": 2, "disagree": 0}, "on_each_pair's_order": {"agree": 0, "disagree": 1}, "mean_difference": -0.035, "mean_absolute_difference_as_percent_of_the_mean_size": 20.2, "mean_absolute_difference_in_changes_between_members_as_percent_of_their_mean_size": 350.0}, "rev-vdW-DF2 against RPA+rSE": {"on_each_member's_sign": {"agree": 2, "disagree": 0}, "on_each_pair's_order": {"agree": 0, "disagree": 1}, "mean_difference": 0.065, "mean_absolute_difference_as_percent_of_the_mean_size": 16.3, "mean_absolute_difference_in_changes_between_members_as_percent_of_their_mean_size": 283.3}, "RPBE-D3 against RPA+rSE": {"on_each_member's_sign": {"agree": 2, "disagree": 0}, "on_each_pair's_order": {"agree": 0, "disagree": 0, "too_close_to_tell": 1}, "mean_difference": 0.09, "mean_absolute_difference_as_percent_of_the_mean_size": 17.3, "mean_absolute_difference_in_changes_between_members_as_percent_of_their_mean_size": 66.7}, "HSE06-D3 against RPA+rSE": {"on_each_member's_sign": {"agree": 2, "disagree": 0}, "on_each_pair's_order": {"agree": 0, "disagree": 1}, "mean_difference": -0.105, "mean_absolute_difference_as_percent_of_the_mean_size": 20.2, "mean_absolute_difference_in_changes_between_members_as_percent_of_their_mean_size": 283.3}, "ωB97M-V against RPA+rSE": {"on_each_member's_sign": {"agree": 2, "disagree": 0}, "on_each_pair's_order": {"agree": 0, "disagree": 1}, "mean_difference": -0.06, "mean_absolute_difference_as_percent_of_the_mean_size": 19.2, "mean_absolute_difference_in_changes_between_members_as_percent_of_their_mean_size": 333.3}}}]}